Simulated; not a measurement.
{"series": "Ordered monolayers: R = biphenyl-4-yl; bare Ru(0001); 3.97 molecules per nm²", "what_changes": "the head", "about": "These values are gathered from the members' own records, and the series may have further members that aren't given here. A pair of members is compared in the methods that have both. The methods disagree on it if two put it in opposite orders, each by more than any stated margin, and it's otherwise too close to tell if one is within that margin. Signs are counted likewise. A percentage is null where the mean size is within the margin. Agreement between methods doesn't show that they're right.", "quantities": [{"quantity": "the energy of the equation, per molecule, in eV", "methods_and_checks": ["Plane-wave PAW DFT in VASP 6.6.1, at 0 K with no vibrations. rev-vdW-DF2 relaxed the structures, and r²SCAN+rVV10, optB88-vdW and BEEF-vdW are single points on those. These calculations missed our marks against measured monolayers, as their changes of work function are off by 69 to 87%, mostly too negative, and their energies are unchecked. A second, harder search of 55 random layers found a packing over 0.1 eV lower for 3 of them, by up to 0.3 eV (16%). It moved their changes of work function, which depend strongly on the packing, by about 0.14 eV (12%) on average, and by up to 1.6 eV."], "members": [{"member": "R–COOH → RCOO* + ½ H₂", "rev-vdW-DF2": -1.99, "r²SCAN+rVV10": -2.19, "optB88-vdW": -2.3, "BEEF-vdW": -1.6}, {"member": "R–PO(OH)₂ → RPO₃H* + ½ H₂", "rev-vdW-DF2": -2.69, "r²SCAN+rVV10": -3.0, "optB88-vdW": -3.01, "BEEF-vdW": -2.02}, {"member": "R–SH → RS* + ½ H₂", "rev-vdW-DF2": -2.83, "r²SCAN+rVV10": -3.06, "optB88-vdW": -2.95, "BEEF-vdW": -2.29}], "agreement": {"margin": 0.1, "all methods": {"on_each_member's_sign": {"agree": 3, "disagree": 0}, "on_each_pair's_order": {"agree": 2, "disagree": 0, "too_close_to_tell": 1}}, "r²SCAN+rVV10 against rev-vdW-DF2": {"on_each_member's_sign": {"agree": 3, "disagree": 0}, "on_each_pair's_order": {"agree": 2, "disagree": 0, "too_close_to_tell": 1}, "mean_difference": -0.247, "mean_absolute_difference_as_percent_of_the_mean_size": 9.9, "mean_absolute_difference_in_changes_between_members_as_percent_of_their_mean_size": 13.1}, "optB88-vdW against rev-vdW-DF2": {"on_each_member's_sign": {"agree": 3, "disagree": 0}, "on_each_pair's_order": {"agree": 2, "disagree": 0, "too_close_to_tell": 1}, "mean_difference": -0.25, "mean_absolute_difference_as_percent_of_the_mean_size": 10.0, "mean_absolute_difference_in_changes_between_members_as_percent_of_their_mean_size": 23.8}, "BEEF-vdW against rev-vdW-DF2": {"on_each_member's_sign": {"agree": 3, "disagree": 0}, "on_each_pair's_order": {"agree": 3, "disagree": 0}, "mean_difference": 0.533, "mean_absolute_difference_as_percent_of_the_mean_size": 21.3, "mean_absolute_difference_in_changes_between_members_as_percent_of_their_mean_size": 33.3}}}, {"quantity": "the change of work function, in eV", "methods_and_checks": ["Plane-wave PAW DFT in VASP 6.6.1, at 0 K with no vibrations. rev-vdW-DF2 relaxed the structures, and r²SCAN+rVV10, optB88-vdW and BEEF-vdW are single points on those. These calculations missed our marks against measured monolayers, as their changes of work function are off by 69 to 87%, mostly too negative, and their energies are unchecked. A second, harder search of 55 random layers found a packing over 0.1 eV lower for 3 of them, by up to 0.3 eV (16%). It moved their changes of work function, which depend strongly on the packing, by about 0.14 eV (12%) on average, and by up to 1.6 eV."], "members": [{"member": "R–COOH → RCOO* + ½ H₂", "rev-vdW-DF2": -1.82, "r²SCAN+rVV10": -1.84, "optB88-vdW": -1.79, "BEEF-vdW": -1.65}, {"member": "R–PO(OH)₂ → RPO₃H* + ½ H₂", "rev-vdW-DF2": -2.44, "r²SCAN+rVV10": -2.44, "optB88-vdW": -2.41, "BEEF-vdW": -2.24}, {"member": "R–SH → RS* + ½ H₂", "rev-vdW-DF2": -1.87, "r²SCAN+rVV10": -1.85, "optB88-vdW": -1.81, "BEEF-vdW": -1.67}], "agreement": {"margin": 0.3, "all methods": {"on_each_member's_sign": {"agree": 3, "disagree": 0}, "on_each_pair's_order": {"agree": 2, "disagree": 0, "too_close_to_tell": 1}}, "r²SCAN+rVV10 against rev-vdW-DF2": {"on_each_member's_sign": {"agree": 3, "disagree": 0}, "on_each_pair's_order": {"agree": 2, "disagree": 0, "too_close_to_tell": 1}, "mean_difference": 0.0, "mean_absolute_difference_as_percent_of_the_mean_size": 0.7, "mean_absolute_difference_in_changes_between_members_as_percent_of_their_mean_size": 6.5}, "optB88-vdW against rev-vdW-DF2": {"on_each_member's_sign": {"agree": 3, "disagree": 0}, "on_each_pair's_order": {"agree": 2, "disagree": 0, "too_close_to_tell": 1}, "mean_difference": 0.04, "mean_absolute_difference_as_percent_of_the_mean_size": 2.0, "mean_absolute_difference_in_changes_between_members_as_percent_of_their_mean_size": 4.8}, "BEEF-vdW against rev-vdW-DF2": {"on_each_member's_sign": {"agree": 3, "disagree": 0}, "on_each_pair's_order": {"agree": 2, "disagree": 0, "too_close_to_tell": 1}, "mean_difference": 0.19, "mean_absolute_difference_as_percent_of_the_mean_size": 9.3, "mean_absolute_difference_in_changes_between_members_as_percent_of_their_mean_size": 4.8}}}]}